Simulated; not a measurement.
{"property": "how strain changes a point defect's energies", "host": "SiGe ordered as zinc blende", "formula": "SiGe", "defect": "an interstitial Ge", "symbol": "Ge_i", "method": "Plane-wave PAW DFT, in a supercell of 256 sites with one k-point away from Γ, Gaussian smearing of 0.01 eV and no symmetry, at 0 K and without vibrations, dispersion or spin–orbit coupling. Each charge starts from its own lowest site, structure and spin, which a search of many sites, rebonded shapes and random moves had found in r²SCAN and HSE06, without strain. HSE06 relaxed the atoms to 0.005 eV/Å without strain, and to 0.01 at each strain of the series. DD-r²SCAN and r²SCAN each moved the atoms again, without strain. Each method has its own lattice and elastic constants, and its cutoff's middle is 390 eV in HSE06, 450 eV in DD-r²SCAN and 450 eV in r²SCAN. DD-r²SCAN is a dielectric-dependent global hybrid on r²SCAN, whose 7.7% of exact exchange is the inverse of r²SCAN's optical permittivity. G₀W₀ gives only the slope of the host's gap, on r²SCAN's orbitals and lattice and among 6×6×6 k-points. Each relaxed cell was searched for lower electronic states. A strained one starts from the unstrained structure and magnetic order, so another form may come lower under strain. Dipoles come from the stress less the perfect supercell's, averaged over the defect's own symmetry. Charged formation energies have Kumagai and Oba's correction, with r²SCAN's static permittivity and its slope in the strain. Their dipoles take the band edge's own slope, in place of the program's estimated offset.", "known_error": "Against measurements, and as a share of their mean size, HSE06 missed the volumes of 12 dopants in Si, Ge, GaAs and diamond by 20% on average, the pressure shifts of 16 levels in Si, Ge, GaAs and InP by 19%, and the traceless dipoles of 6 defects in Si and diamond by 26%, with every clear sign right. Most of those levels' shifts are largely the band's own. No other host was checked, and so no oxide or nitride.", "definitions": "Strain and stress are positive in tension. The conventional cell's a lies along x and its b in the plane of x and y, and tensors are listed as xx, yy, zz, yz, xz and xy. The elastic dipole is minus the formation energy's slope in the strain, with the atoms' chemical potentials fixed. The relaxation volume is that energy's slope in the pressure, where 1 Å³ is 6.24 meV/GPa. It's the crystal's change of volume at a fixed number of sites. An atom's listed neighbours are only its nearest, and may leave out bonds that are over about a tenth longer. A charged defect's values depend on where its electrons go, and have the Fermi level tied to the valence band's top unless they name the conduction band. Where a strain splits either edge, dipoles and slopes take its mean, while the series takes the highest valence state and the lowest conduction one. Under biaxial strain the crystal is a film on the named plane with a free face, and under uniaxial stress a bar along the named direction with free sides, both by linear elasticity. Slopes are for the printed orientation under each equivalent plane or direction. The series takes at each sign the one that lowers the energy most, as if the defect could turn. Each charge is oriented and turned by itself, so the difference of two charges' printed slopes needn't be a level's.", "notes": ["At the charge 0: The search met a lower arrangement of the same atoms, as another defect or with the host rebuilt, so this one is only metastable."], "host_crystal": {"space_group": "F-43m", "a_b_c_Å": {"HSE06": [5.551, 5.551, 5.551], "DD-r²SCAN": [5.539, 5.539, 5.539], "r²SCAN": [5.547, 5.547, 5.547]}, "volume_per_atom_Å3": {"HSE06": 21.38, "DD-r²SCAN": 21.24, "r²SCAN": 21.33}, "bulk_modulus_GPa": {"HSE06": 85, "DD-r²SCAN": 87, "r²SCAN": 84}, "elastic_constants_in_HSE06_GPa": {"C11": 150, "C12": 53, "C44": 76}, "band_gap_eV": {"HSE06": 1.1, "DD-r²SCAN": 1.08, "r²SCAN": 0.77}, "gap_under_pressure_meV_per_GPa": {"HSE06": -17.6, "DD-r²SCAN": -16.5, "r²SCAN": -17.5, "G₀W₀": -11.4}, "dipole_to_add_per_unit_charge_for_the_conduction_band_in_HSE06_eV": [-1.5, -1.5, -1.5, 0.0, 0.0, 0.0]}, "states": [{"charge": 2, "net_spin_μB": 0, "structure_in_HSE06": {"point_group_within_0.04_Å": "-43m", "in_words": "One Ge lies between the sites, with 4 Si at 2.53 Å and 6 Ge at 2.86 to 2.87 Å.", "nearest_atoms_Å": ["Ge 0.00 0.00 0.00", "Si 1.46 1.46 1.46", "Si 1.46 -1.46 -1.46", "Si -1.46 1.46 -1.46", "Si -1.46 -1.46 1.46", "Ge 0.00 0.00 -2.86", "Ge 0.00 -2.87 0.00", "Ge 2.87 0.00 0.00", "Ge -2.86 0.00 0.00", "Ge 0.00 2.86 0.00", "Ge 0.00 0.00 2.87"]}, "Bader_charges_and_volumes_in_HSE06": "Ge +0.30 e and 16.3 Å³; the perfect host's Ge -0.29 e and 23.2 Å³; the perfect host's Si +0.29 e and 19.6 Å³", "elastic_dipole_eV": {"HSE06": [10.7, 10.7, 10.7, 0.0, 0.0, 0.0], "DD-r²SCAN": [10.7, 10.7, 10.7, 0.0, 0.0, 0.0], "r²SCAN": [10.6, 10.6, 10.6, 0.0, 0.0, 0.0]}, "relaxation_volume_Å3": {"HSE06": 20.1, "DD-r²SCAN": 19.8, "r²SCAN": 20.2}, "relaxation_volume_with_the_Fermi_level_at_the_conduction_band_Å3": {"HSE06": 14.5, "DD-r²SCAN": 14.5, "r²SCAN": 14.6}, "slopes_of_the_formation_energy": {"meV_per_%_of_biaxial_strain": {"(0 0 1), (0 1 0), (1 0 0)": {"HSE06": -138, "DD-r²SCAN": -139, "r²SCAN": -138}}, "meV_per_%_of_strain_under_uniaxial_stress": {"[1 1 0], [1 -1 0], [1 0 -1], [0 1 1], [0 1 -1], [1 0 1]": {"HSE06": -66, "DD-r²SCAN": -67, "r²SCAN": -67}}}}, {"charge": 0, "net_spin_μB": 0, "structure_in_HSE06": {"point_group_within_0.04_Å": "m", "in_words": "One Si lies between the sites, with 4 Ge at 2.38 to 2.57 Å. One Ge lies between the sites, with 1 Ge at 2.44 Å, 1 Si at 2.50 Å, 2 Ge at 2.62 Å and 3 Si at 2.90 to 2.92 Å. A site of Si, which in the perfect crystal has 4 neighbours at a mean 2.40 Å, is empty, with 4 Ge at 2.52 to 2.63 Å from its middle.", "nearest_atoms_Å": ["Si 0.88 0.27 -0.88", "Ge -0.89 0.25 0.89", "Ge 1.47 -1.97 -1.47", "Ge -1.49 -2.03 1.49", "Ge -1.50 0.98 -1.55", "Ge 1.55 0.98 1.50", "Si -0.03 2.26 2.80", "Si -2.80 2.26 0.03", "Si -2.86 -0.59 2.86"]}, "Bader_charges_and_volumes_in_HSE06": "Si +0.05 e and 18.9 Å³; Ge -0.03 e and 19.9 Å³", "elastic_dipole_eV": {"HSE06": [10.4, 7.7, 10.4, -0.8, -4.8, 0.8], "DD-r²SCAN": [10.6, 7.8, 10.6, -0.8, -5.3, 0.8], "r²SCAN": [10.4, 7.6, 10.4, -0.8, -5.1, 0.8]}, "relaxation_volume_Å3": {"HSE06": 17.8, "DD-r²SCAN": 17.9, "r²SCAN": 18.0}, "slopes_of_the_formation_energy": {"meV_per_%_of_biaxial_strain": {"(0 0 1), (1 0 0)": {"HSE06": -107, "DD-r²SCAN": -110, "r²SCAN": -107}, "(0 1 0)": {"HSE06": -154, "DD-r²SCAN": -158, "r²SCAN": -156}}, "meV_per_%_of_strain_under_uniaxial_stress": {"[1 1 0], [0 1 -1]": {"HSE06": -60, "DD-r²SCAN": -61, "r²SCAN": -60}, "[1 -1 0], [0 1 1]": {"HSE06": -43, "DD-r²SCAN": -45, "r²SCAN": -43}, "[1 0 -1]": {"HSE06": -123, "DD-r²SCAN": -131, "r²SCAN": -128}, "[1 0 1]": {"HSE06": -24, "DD-r²SCAN": -22, "r²SCAN": -22}}}}], "levels": [{"transition": "(+2/0)", "above_the_valence_band_eV": {"HSE06": 0.47, "DD-r²SCAN": 0.45, "r²SCAN": 0.3}, "growth_of_its_distance_from_the_valence_band_meV_per_GPa": {"HSE06": -7, "DD-r²SCAN": -6, "r²SCAN": -7}, "growth_of_its_distance_from_the_conduction_band_meV_per_GPa": {"HSE06": -10, "DD-r²SCAN": -11, "r²SCAN": -11}}], "agreement_of_the_methods": "Each of the defect's volumes and slopes has 3 methods. Of the 13 that aren't close to zero, they agree on every sign, and their range is a median 2% of the largest size. They agree on the order of the charges' volumes.", "series_in_HSE06": {"hydrostatic_pressure": {"volume_change_%": [-1.5, 0.0, 1.5], "pressure_GPa": [1.32, 0.0, -1.23], "band_gap_eV": [1.074, 1.096, 1.118], "charge_+2": {"change_in_formation_energy_meV": [162, 0, -156], "the_same_at_the_conduction_band_meV": [118, 0, -113], "mean_distance_from_Ge_to_its_4_nearest_Si_Å": [2.527, 2.534, 2.541]}, "charge_0": {"change_in_formation_energy_meV": [144, 0, -141], "mean_distance_from_Ge_to_its_3_nearest_Ge_Å": [2.548, 2.559, 2.572]}, "(+2/0)_above_the_valence_band_eV": [0.462, 0.471, 0.479]}, "biaxial_strain_on_(0 0 1)_unless_another_is_named": {"strain_%": [-2.0, -1.0, 0.0, 1.0, 2.0], "stress_GPa": [-3.53, -1.71, 0.0, 1.6, 3.09], "volume_change_per_unit_strain": 1.29, "band_gap_eV": [0.855, 0.977, 1.096, 0.923, 0.755], "rise_of_the_valence_top_beyond_its_mean_slope_meV": [99, 47, 0, 88, 174], "what_spin–orbit_coupling_would_add_to_that_rise_meV": [1, 0, 0, -29, -40], "charge_+2": {"change_in_formation_energy_meV": [474, 233, 0, 39, 74], "the_same_at_the_conduction_band_meV": [-9, -6, 0, -307, -608], "mean_distance_from_Ge_to_its_4_nearest_Si_Å": [2.518, 2.526, 2.534, 2.542, 2.549]}, "charge_0": {"plane": ["(0 0 1)", "(0 0 1)", null, "(0 1 0)", "(0 1 0)"], "change_in_formation_energy_meV": [206, 105, 0, -155, -312], "mean_distance_from_Ge_to_its_3_nearest_Ge_Å": [2.541, 2.55, 2.559, 2.57, 2.582]}, "(+2/0)_above_the_valence_band_eV": [0.337, 0.407, 0.471, 0.374, 0.278]}, "uniaxial_stress_along_[1 1 0]_unless_another_is_named": {"strain_%": [-1.0, 0.0, 1.0], "stress_GPa": [-1.62, 0.0, 1.55], "volume_change_per_unit_strain": 0.62, "band_gap_eV": [0.991, 1.096, 1.006], "rise_of_the_valence_top_beyond_its_mean_slope_meV": [71, 0, 42], "what_spin–orbit_coupling_would_add_to_that_rise_meV": [-24, 0, -8], "charge_+2": {"change_in_formation_energy_meV": [207, 0, 16], "the_same_at_the_conduction_band_meV": [-3, 0, -165], "mean_distance_from_Ge_to_its_4_nearest_Si_Å": [2.53, 2.534, 2.537]}, "charge_0": {"direction": ["[1 0 1]", null, "[1 0 -1]"], "change_in_formation_energy_meV": [21, 0, -124], "mean_distance_from_Ge_to_its_3_nearest_Ge_Å": [2.553, 2.559, 2.563]}, "(+2/0)_above_the_valence_band_eV": [0.378, 0.471, 0.401]}}, "run_times": ["HSE06 relaxation and search for lower states of the perfect supercell, in the DFT code (256 atoms): 55 s on one H200.", "HSE06 relaxation and search for lower states, in the DFT code, 2 runs (257 atoms): 54 to 60 s each on one H200.", "HSE06 relaxations and searches for lower states under strain of the perfect supercell, in the DFT code, 5 runs (256 atoms): 92 to 180 s each on one H200.", "HSE06 relaxations and searches for lower states under strain, in the DFT code, 2 runs (257 atoms): 375 to 388 s each on one H200.", "HSE06 relaxations and searches for lower states under strain of the perfect supercell, in the DFT code (256 atoms): 205 s on one H100.", "DD-r²SCAN relaxation and search for lower states of the perfect supercell, in the DFT code (256 atoms): 74 s on one H200.", "DD-r²SCAN relaxation and search for lower states, in the DFT code, 2 runs (257 atoms): 71 to 79 s each on one H200.", "r²SCAN relaxation and search for lower states of the perfect supercell, in the DFT code (256 atoms): 131 s on 32 vCPUs (AMD EPYC).", "r²SCAN relaxation and search for lower states, in the DFT code, 2 runs (257 atoms): 163 to 499 s each on 32 vCPUs (AMD EPYC, Intel Xeon)."]}